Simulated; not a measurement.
{"formula": "BaGa2Ge2", "space_group": "P-3m1", "property": "plasma frequency and Fermi velocity", "method": {"name": "r²SCAN", "program": "The DFT code and BoltzTraP2 26.3.1", "known_error": "In our tests on 28 metals, its plasma frequencies missed the measured ones by 13% in the median and were mostly too high, most of all in the magnets Fe and FeSn, at 1.7 and 2.6 times the measured."}, "notes": ["BoltzTraP2 interpolated the bands from 3982 irreducible k-points. The sums over the Fermi surface are at 300 K, without spin–orbit coupling. The plasma frequency is Drude's, unscreened. All electrons are taken to have one mean free path λ, which isn't calculated. Correlations that make electrons heavier are left out."], "caution": "The crystal's structure or ground state is in some doubt; see the notes after the results.", "structure": {"cell": {"a": 4.307, "c": 7.74}, "sites": [["Ba", "1a", 0, 0, 0], ["Ga", "2d", "1/3", "2/3", 0.3683], ["Ge", "2d", "1/3", "2/3", 0.7143]], "relaxed_in": "r²SCAN", "starting_structure": "a guess, made by putting other elements into a known structure and scaling its cell"}, "values": {"plasma_frequency_eV": 2.26, "rms_fermi_velocity_1e5_m_per_s": 5.6, "resistivity_times_mean_free_path_1e-16_ohm_m2": 58.0, "lowest_plasma_frequency_eV": 1.75, "highest_plasma_frequency_eV": 2.48, "resistivity_times_mean_free_path_along_best_axis_1e-16_ohm_m2": 50.4, "resistivity_times_mean_free_path_along_worst_axis_1e-16_ohm_m2": 83.1}, "ground_state": {"method": "r²SCAN", "program": "dft", "energy_above_hull_meV_per_atom": 93, "magnetic_order": "none"}, "notes_on_the_results": {"notes": ["The plasma frequency is 2.48 eV in the ab plane and 1.75 along c, with a root mean square of 2.26. On their own k-mesh, these sums have 0.16 states per eV and atom at the Fermi level.", "The resistivity times λ is 50.4 × 10⁻¹⁶ Ω m² in the ab plane and 83.1 along c, with a harmonic mean of 58.0.", "The remaining notes are on the crystal's structure and ground state.", "The crystal lies 93 meV per atom above another structure of this formula, one built by analogy with a form of BaAl₂Ge₂, in space group Pnma."]}, "run_times": {"this_property": ["r²SCAN single point with band energies, 6 runs (5 atoms, 405 k-points): from 7 s (bands at 202 k-points) to 32 s (bands at 320 k-points) on 4 vCPUs, summing to 1.8 min.", "r²SCAN single point with band energies, 4 runs (5 atoms, 405 k-points): from 7 s (bands at 521 k-points) to 30 s (bands at 1,419 k-points) on 16 vCPUs, summing to 65 s.", "BoltzTraP2, band interpolation and Boltzmann transport, 4 runs (5 atoms): from 4 s (3 bands, 84 irreducible k-points) to 15 s (4 bands, 1,419 irreducible k-points) on 4 vCPUs (AMD EPYC), summing to 28 s.", "BoltzTraP2, band interpolation and Boltzmann transport (5 atoms, 4 bands, 3,982 irreducible k-points): 60 s on 32 vCPUs (AMD EPYC).", "Together these used 59 vCPU-minutes."]}}